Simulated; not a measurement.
{"formula": "SrPdAl5", "space_group": "P4/mmm", "property": "orbital make-up of the electronic states", "method": {"name": "r²SCAN, with Löwdin's projections of the states", "program": "our DFT code", "known_error": "In our tests on 61 crystals, our DFT code and VASP agreed within 0.05 eV on a centre and 1 point on a share nine times in ten, but another choice of orbitals often changes a share by 10 to 60% of itself, and typically moves a centre by 0.1 eV, or by 0.3 for an early metal's d and 0.7 for a metal's p."}, "notes": ["Our DFT code projects the states on free atoms' orbitals, made orthogonal by Löwdin's method, and our own script averages over energy, so counts and shares are approximate.", "A shell's centre is the mean energy of the middle 80% of its filled states, over all its element's atoms, and its marks are the means around their 10% and 90% points. Its count includes its share of the bonds, so a formally empty shell has one too.", "Energies are from the Fermi level, and states are counted down to −12 eV, or −17 for Al 3p. A shell may have gaps between its marks, so its centre is a mean and needn't be a level. Weight in a distant band can pull a mark far out, and the centre too.", "Densities of states are of both spins, and are converged to about 5%, except beside narrow peaks and in dips. Those at the Fermi level are averaged over about 0.1 eV, so beside a steep edge they take in its tail.", "The rest of the states lies in shells that aren't named, such as most elements' outer s, or in no orbital, as between the atoms. Most metals' empty p shells aren't projected on, so their neighbours' counts and shares take in part of that weight.", "The empty d shell of Sr is projected on for the shares, and not for the counts.", "The d shell of Sr is wide enough to take in part of the neighbours' states, so its weight at the Fermi level can be too high."], "structure": {"cell": {"a": 4.401, "c": 7.052}, "sites": [["Sr", "1a", 0, 0, 0], ["Pd", "1b", 0, 0, 0.5], ["Al", "1c", 0.5, 0.5, 0], ["Al", "4i", 0, 0.5, 0.306]], "relaxed_in": "r²SCAN", "starting_structure": "a guess, made by putting other elements into a known structure and scaling its cell"}, "values": {"filled_shells": {"Pd 4d": {"electrons_per_atom": 9.3, "centre_eV": -4.6, "lower_mark_eV": -5.9, "upper_mark_eV": -3.1}, "Al 3p": {"electrons_per_atom": 2.2, "centre_eV": -2.98, "lower_mark_eV": -6.7, "upper_mark_eV": -0.7}}, "states_at_the_fermi_level_per_eV_per_atom": 0.26, "mean_states_per_eV_per_atom_in_ranges_from_the_fermi_level": {"−1.5 to 0 eV": 0.38, "−0.3 to 0 eV": 0.26, "0 to 0.3 eV": 0.27, "0 to 1.5 eV": 0.36}, "shares_at_the_fermi_level_percent": {"Al 3p": 62, "Sr 4d": 18, "Pd 4d": 6, "the rest": 13}, "states_at_the_fermi_level_per_eV_per_atom_of_its_element": {"Sr 4d": 0.32, "Pd 4d": 0.12, "Al 3p": 0.22}}, "ground_state": {"method": "r²SCAN", "program": "our DFT code", "energy_above_hull_meV_per_atom": 173, "magnetic_order": "none"}, "notes_on_the_results": {"notes": ["Within 1.5 eV of the Fermi level the density of states, per eV and atom and averaged over about 0.1 eV, is highest (0.54) at −1.40 eV. Within 1.5 eV of the Fermi level it is lowest (0.26) at the Fermi level."]}, "run_times": {"this_property": ["Our DFT code, r²SCAN single point with density of states, 2 runs (7 atoms, 320 k-points, 2,250-point k-mesh for the density of states): 14 to 20 s each on 4 vCPUs (AMD EPYC).", "Of these, the runs added for the analysis of the shells (methods run: r²SCAN) used 56 vCPU-seconds.", "Of these, the runs added for the analysis of the Fermi level (methods run: r²SCAN) used 80 vCPU-seconds.", "A calculation may also rest on runs that weren't added for it."]}}